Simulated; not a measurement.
{"formula": "CaPt3Al5", "space_group": "Pnma", "property": "Bader charges", "method": {"name": "r²SCAN, with Bader's analysis of the density", "program": "our DFT code", "known_error": "In our tests on over 100 crystals, our DFT code's and VASP's mean charges of an element differed by 0.01 e in the median, and by about 0.3 e at most, in perchlorates, where our DFT code's match a calculation with all the electrons."}, "notes": ["Sites are numbered by element in the order of the structure's list, and are given only where an element's atoms differ by 0.05 e or more.", "A Bader charge is not an oxidation state: in a salt it's usually smaller, and in an alloy it also counts how the atoms share the space.", "Our own script averages the atoms' charges, and gives any maximum of the density on a bond between two like atoms of a non-metal or metalloid to those atoms.", "Electrons between the atoms, as in an electride, count as an atom's unless the density has a maximum there.", "The values leave out spin–orbit coupling."], "values": {"mean_charges_e": {"Ca": 1.44, "Pt": -3.61, "Al": 1.88}, "charges_of_unlike_sites_e": {"Pt1": -3.79, "Pt2": -3.47, "Pt3": -3.56, "Al1": 1.99, "Al2": 1.87, "Al3": 1.85, "Al4": 1.8, "Al5": 1.88}, "mean_basin_volumes_Å3": {"Ca": 13.5, "Pt": 35.2, "Al": 7.1}}, "structure": {"cell": {"a": 20.479, "b": 4.099, "c": 7.376}, "sites": [["Ca", "4c", 0.1396, 0.25, 0.1192], ["Pt", "4c", 0.2405, 0.25, 0.6216], ["Pt", "4c", 0.4155, 0.25, 0.92], ["Pt", "4c", 0.4269, 0.25, 0.3366], ["Al", "4c", 0.0169, 0.25, 0.3845], ["Al", "4c", 0.1187, 0.25, 0.6457], ["Al", "4c", 0.2909, 0.25, 0.9318], ["Al", "4c", 0.2992, 0.25, 0.3142], ["Al", "4c", 0.4922, 0.25, 0.6294]], "relaxed_in": "r²SCAN", "starting_structure": "a guess, made by putting other elements into another crystal's structure, and relaxing or resizing it with learned potentials"}, "ground_state": {"method": "r²SCAN", "program": "our DFT code", "energy_above_hull_meV_per_atom": 0, "magnetic_order": "none"}, "run_times": {"this_property": ["Our DFT code, r²SCAN single point with Bader charges (36 atoms, 160 k-points): 81 s on 16 vCPUs (Intel Xeon)."]}}